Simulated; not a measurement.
{"property": "structure and energy of a dislocation's core", "host": "GaSb", "host_structure": "zinc-blende", "dislocation": "30° Shockley partial", "burgers_vector": "1/6⟨112⟩, 2.50 Å long", "line": "⟨110⟩", "glide_plane": "{111}", "form": "Sb core: shuffle set, without the glide set's core column; Ga core: another bonding, which relaxed from the start 'shuffle set, without the glide set's core column'", "series": "The 30° Shockley partial by host and by form, and the dislocations of GaSb.", "cell": "A periodic cell of 284 atoms, 8.7 Å long along the line, has two straight dislocations of opposite sign, joined by a ribbon of intrinsic stacking fault. Each lies 19 Å from the nearest other, and the cell was strained to cancel its mean stress, except along the line. The two cores are chemically unlike, and can carry opposite charges, which shifts each one's electrostatic potential.", "method": "Plane-wave PAW DFT, at 0 K, with no vibrations or spin–orbit coupling. Every run has a cutoff of 330 eV (the middle of its fade, and below the program's default for many elements), with the DFT code's larger frozen core for Sb, and Gaussian smearing of 0.01 eV. r²SCAN relaxed the structures, at its own lattice. The values in HSE06 and a dielectric-dependent r²SCAN hybrid (6.4% exact exchange, which is 1/ε∞ in r²SCAN) are single points on those. Each supercell's energy follows the DFT code's search for lower electronic states, magnetic ones included. Forces are under 0.005 eV/Å on a 1×1×2 k-mesh that is shifted by a quarter step. The final energies and bands are on Γ-centred meshes, of 1×1×6 in r²SCAN, and 1×1×4 in HSE06 and the dielectric-dependent r²SCAN hybrid.", "search": "Classical potentials, fitted to other crystals of this sort or to this one, relaxed 693 starts from elasticity, some after heating. DFT relaxed 3 of their low or well-known forms. The learned potential PET-MAD then relaxed 320 random leaps from the lowest, and DFT relaxed 1 of its other forms. Only neutral, stoichiometric cells of this period were tried.", "definition": "Energies are for each Å of one dislocation, as the mean of the two. The excess is over the same atoms in the perfect crystal, and depends on this cell. The core's energy is that less the array's anisotropic elastic energy and the fault's, such that a lone dipole of width d along x has 2 E_core + 2 K ln(d/b) + γd. So it depends on the choice of b as the core's radius. The excess volume is the cell's over the crystal's for the same atoms, at the crystal's length along the line. Forms are compared by the core's energy, with r²SCAN's elastic and fault energies in every method.", "known_errors": "This kind of calculation missed its check against measurements. Only 4 of 11 HSE06 level depths were within a factor of 1.5 (median error 61%), and those of partials in CdTe, ZnSe and GaN, which charge each other in these cells, were 680–850% too deep. r²SCAN matched 9 of 11 imaged forms, no better than guessing, missing AlN's edge and GaN's mixed core. Two spacings in CdTe were 1% and 11% too wide. Energies and bond lengths are unchecked. For the lowest forms of 12 partials and Lomer dislocations, a cell with 1.8 times the atoms changed the core's energy by 0.005 eV/Å (2%) on average, and the array's HSE06 gap by 0.05 eV (5%). Split and metallic cores can change several times as much. In 19 random cases, twice as many leaps from another seed found a lower form twice, by up to 0.015 eV/Å (4%), and once missed the first search's, by 0.07 eV/Å (12%). In 58 tests of r²SCAN, PBEsol and RPBE on small cells, these settings gave forces within 0.5% of those at 600 eV with the default cores.", "doubts": ["Some of these results are doubtful; see the notes after them."], "excess_energy_eV_per_ang": {"r²SCAN": 0.608, "HSE06": 0.636, "dielectric-dependent r²SCAN hybrid": 0.633}, "in_r²SCAN": {"core_energy_eV_per_ang": 0.381, "elastic_energy_eV_per_ang": 0.194, "prefactor_K_eV_per_ang": 0.112, "fault_energy_mJ_per_m2": 41, "excess_volume_ang3_per_ang": 2.4, "crystal": {"lattice_ang": {"a": 6.134}, "stiffness_GPa": {"C11": 87, "C12": 37, "C44": 44}}}, "forms": {"energy_over_r²SCAN's_lowest_form_eV_per_ang": {"glide set, with its core atoms paired along the line": {"r²SCAN": 0.0, "HSE06": 0.0, "dielectric-dependent r²SCAN hybrid": 0.0}, "Ga core: glide set, with its core atoms paired along the line; Sb core: glide set, unreconstructed": {"r²SCAN": 0.044, "HSE06": 0.057, "dielectric-dependent r²SCAN hybrid": 0.049}, "Sb core: shuffle set, without the glide set's core column; Ga core: another bonding, which relaxed from the start 'shuffle set, without the glide set's core column'": {"r²SCAN": 0.288, "HSE06": 0.317, "dielectric-dependent r²SCAN hybrid": 0.304}}, "agreement": "No method puts another form more than 0.005 eV/Å below r²SCAN's lowest.", "caution": "Some of these results are doubtful; see the notes after them.", "notes_on_the_results": {"caution": ["The forms' two cores ended from 21 to 26 Å apart along x. The elastic term makes up for that only roughly: one 60° core of Si differed by 0.06 eV/Å (18%) between 17 and 21 Å."]}}, "Kohn_Sham_levels": {"about": "In eV above the perfect crystal's valence edge, as the potential at the atoms farthest from the cores places it, and at the mesh's k-points. Each lowest_empty_level includes any fall that r²SCAN finds on a mesh with 3×3 points across the line, which catches valleys away from Γ. They include the shifts from the array's strain and its fault. Where has_gap is false, bands overlap or are partly filled. bands has up to four filled and four empty ones that reach into the gap (in a magnetic cell each is one spin's), each as its lowest and highest level, its filling, and at its end nearest mid-gap its shares within 2.3 bonds of the Sb core and the Ga core (where an even spread gives 0.12).", "r²SCAN": {"crystal's_gap": 0.42, "highest_filled_level": 0.09, "lowest_empty_level": 0.1, "has_gap": true, "sum_of_the_moments'_sizes_muB": 1.7}, "HSE06": {"crystal's_gap": 0.78, "highest_filled_level": 0.1, "lowest_empty_level": 0.27, "has_gap": true, "sum_of_the_moments'_sizes_muB": 2.3, "bands": [[-0.04, 0.1, 1.0, 0.23, 0.07], [-0.04, 0.1, 1.0, 0.23, 0.07], [0.3, 0.38, 0.0, 0.51, 0.06], [0.31, 0.39, 0.0, 0.51, 0.06], [0.45, 0.56, 0.0, 0.58, 0.05], [0.46, 0.56, 0.0, 0.58, 0.05]]}, "dielectric-dependent r²SCAN hybrid": {"crystal's_gap": 0.7, "highest_filled_level": 0.1, "lowest_empty_level": 0.28, "has_gap": true, "sum_of_the_moments'_sizes_muB": 2.1}}, "structure_in_r²SCAN": {"about": "z is along the line, and y normal to {111}. The atoms nearest to a core are given as element, x, y and z in Å from its middle, and Löwdin charge in e (less the cell's mean). Atoms count as bonded within 1.2 times the crystal's bond, and like ones that share no unlike neighbour within 1.22 times their covalent radii's sum and 1.4 bonds (1.5 if both lack a neighbour). A core is named after the element of most of its oddly bonded atoms.", "cell_ang": [[22.97, -21.14, 1.12], [21.93, 21.14, -1.28], [0.0, 0.0, 8.67]], "Sb core": {"period_ang": 4.34, "in_8.67_ang_of_line": {"rings_of_3_4_5_or_7_atoms": {}, "atoms_without_their_four_usual_neighbours": {"Sb bonded to 3 Ga": 6}}, "shortest_and_longest_bonds_ang": {"Ga–Sb": [2.61, 2.72]}, "least_and_greatest_bond_angle_deg": [98, 118], "least_and_greatest_Voronoi_volume_percent_over_the_crystal's": [-3.5, 17.3], "atoms": ["Sb -1.67 -0.88 6.64 0.12", "Sb -1.68 -0.87 2.30 0.12", "Sb 0.25 2.18 1.71 0.15", "Sb 0.26 2.19 6.04 0.15", "Sb 2.05 -0.82 1.11 0.13", "Sb 2.05 -0.82 5.45 0.13", "Ga -3.08 -0.21 4.44 -0.23", "Ga -3.08 -0.21 0.10 -0.23", "Ga -0.87 3.23 8.24 -0.24", "Ga -0.87 3.23 3.90 -0.24", "Ga 3.47 -0.15 3.31 -0.23", "Ga 3.47 -0.15 7.65 -0.23", "Ga -1.71 -3.54 2.57 -0.21", "Ga -1.71 -3.54 6.91 -0.21", "Ga 2.07 -3.51 5.13 -0.21", "Ga 2.07 -3.51 0.79 -0.21", "Sb -3.38 2.43 8.49 0.22", "Sb -3.38 2.43 4.15 0.22", "Ga 2.62 3.37 1.48 -0.23", "Ga 2.62 3.37 5.82 -0.23", "Sb -0.44 -4.47 0.45 0.21", "Sb -0.44 -4.47 4.79 0.21", "Sb 3.85 2.49 7.96 0.21", "Sb 3.85 2.49 3.62 0.21"]}, "Ga core": {"period_ang": 4.34, "in_8.67_ang_of_line": {"rings_of_3_4_5_or_7_atoms": {"5": 4}, "atoms_without_their_four_usual_neighbours": {"Ga bonded to 1 Ga and 3 Sb": 4, "Ga bonded to 3 Sb": 2}}, "shortest_and_longest_bonds_ang": {"Ga–Sb": [2.6, 2.89], "Ga–Ga": [2.67, 2.67]}, "least_and_greatest_bond_angle_deg": [91, 146], "least_and_greatest_Voronoi_volume_percent_over_the_crystal's": [-4.0, 23.4], "electron's_potential_energy_around_it_over_the_far_atoms'_eV": -0.06, "atoms": ["Ga 1.46 0.62 8.54 -0.03", "Ga 1.46 0.62 4.20 -0.03", "Sb 2.45 -0.47 6.39 0.22", "Sb 2.45 -0.47 2.06 0.22", "Ga -1.33 -2.44 0.70 -0.22", "Ga -1.33 -2.44 5.04 -0.22", "Ga -2.80 -0.23 5.22 -0.18", "Ga -2.80 -0.23 0.88 -0.18", "Sb 0.92 3.13 8.18 0.22", "Sb 0.92 3.13 3.85 0.22", "Sb -0.13 -3.59 2.80 0.21", "Sb -0.13 -3.59 7.14 0.21", "Sb -2.80 2.63 1.30 0.19", "Sb -2.80 2.63 5.64 0.19", "Ga -0.46 3.88 5.95 -0.21", "Ga -0.46 3.88 1.62 -0.21", "Ga 2.44 -3.12 2.40 -0.22", "Ga 2.44 -3.12 6.74 -0.22", "Sb -4.38 -0.57 3.05 0.19", "Sb -4.38 -0.57 7.39 0.19", "Ga 4.97 0.48 2.05 -0.22", "Ga 4.97 0.48 6.38 -0.22"]}}, "notes_on_the_results": {"doubts": ["In r²SCAN this cell has little or no gap, so its energy and structure may depend on the few k-points along the line, and a hybrid's gap or moments there can be false.", "The DFT code warned of gap_may_close in the dielectric-dependent r²SCAN hybrid."]}, "run_times": ["r²SCAN relaxations of a clean dipole's atoms and cell, in the DFT code, 2 runs (284 to 288 atoms): 48 to 239 s each on one H200.", "r²SCAN band edges of a clean dipole, in the DFT code, 2 runs (284 atoms): 403 to 620 s each on 16 vCPUs (AMD EPYC).", "r²SCAN band edges of a clean dipole, in the DFT code (284 atoms): 183 s on one H200.", "r²SCAN single point of a clean dipole, with a search for lower electronic states, in the DFT code (284 atoms): 199 s on one H200.", "HSE06 single point of a clean dipole, with a search for lower electronic states, in the DFT code (284 atoms): 61 s on one H200.", "dielectric-dependent r²SCAN hybrid single point of a clean dipole, with a search for lower electronic states, in the DFT code (284 atoms): 70 s on one H200.", "r²SCAN relaxations of the stacking fault alone, in the DFT code (12 atoms): 112 s on 8 vCPUs (AMD EPYC).", "a search for other forms of the cores, with the learned potential PET-MAD, 2 runs (288 atoms): 383 to 471 s each on 16 vCPUs (AMD EPYC, Intel Xeon).", "r²SCAN single point of the perfect supercell, with a search for lower electronic states, in the DFT code (288 atoms): 39 s on one H100.", "HSE06 single point of the perfect supercell, with a search for lower electronic states, in the DFT code (288 atoms): 43 s on one H200.", "dielectric-dependent r²SCAN hybrid single point of the perfect supercell, with a search for lower electronic states, in the DFT code (288 atoms): 51 s on one H200."]}